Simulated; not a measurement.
{"material": "Im-3m Fe(111) on R-3m TlErS₂(0001)", "family": "metals on semiconductors and insulators", "design": {"substrate": "TlErS2", "film": "Fe", "fit": 1}, "method": "One abrupt interface between two stoichiometric slabs in vacuum, at 0 K, with the film strained to the substrate. Indices are on the axes of each space group's standard setting. Each crystal was relaxed beforehand in r²SCAN+rVV10 in VASP. The learned potential PET-MAD ranked its faces and endings, and with D3 chose the arrangement, and but for magnetic metals and some other magnets set the film's thinning and inner displacements and each slab's far face, which DFT holds as they are. r²SCAN+rVV10 in our DFT code (PAW, 480 eV, dipole correction) relaxed up to 6 Å on each side of the interface, and the same atoms of each slab alone, for up to three pairs of endings. The values are those of the pair with the highest work of separation less the cost of its two cuts, which is the potential's less what the bare slabs gain in DFT. Band edges are those of the unstrained bulk crystals in HSE06, plus any spin–orbit shift from r²SCAN in VASP, lined up by the atoms' potentials in each slab's middle, and followed to the interface along any field there.", "check_against_measurements": {"summary": "The barriers were compared with published measurements on 249 pairs, whatever face was measured and with a pair's two barriers related by its measured gap, and were 0.45 eV off for electrons and 0.53 for holes (root mean square), with the largest misses on wide gaps. Their differences between two substrates under one metal beat predicting none, though for electrons only narrowly without the gaps of over 5 eV, but those between two metals on one substrate didn't: they were 0.44 eV off against 0.38, though 70% of those measured at 0.2 eV or more had the right sign. The works were compared with those of 62 pairs, mostly from liquid drops on ceramics or glass and then raised by 28% (the median by which the solid metals' calculated surface energies exceed their liquids' measured surface tensions), and were 0.76 J/m² too high on average, most of all on nitrides, SiC and diamond, and their differences were worse than predicting none (1.04 against 0.54 J/m²). The dipole is unchecked. Where two metals' barriers were calculated to differ by 0.65 eV or more, the measured difference was typically a third of that, so a ranking of metals is the calculation's, and may not hold in real contacts. The 25 electron barriers that were calculated at 0.6 eV or less, with 1.5 eV or more for holes, were 0.5 eV too low on average. About a fifth of the library was added after this comparison: most of its magnets, ordered alloys and semimetals, every crystal of over 24 atoms, and those with Pr, Nd or a noble gas. Eleven electron barriers with those metals, seven of them Cr's, were then 0.77 eV off, or 0.43 without Cr on BN, which was 2.2 eV too low. Three more were stopped unfinished.", "properties": {"electron barrier": {"bar": "missed, with an error in a change of substrate of 0.63 eV, against a bar of 0.40 and 1.31 for predicting no change", "least_change_taken_as_resolved": "0.65 eV"}, "hole barrier": {"bar": "missed, with an error in a change of substrate of 0.80 eV, against a bar of 0.40 and 1.71 for predicting no change", "least_change_taken_as_resolved": "0.8 eV"}}, "failed": {"a barrier's change between two metals on one substrate": "an error of 0.44 eV, against a bar of 0.40 and 0.38 for predicting no change", "work of separation": "an error in a change of 1.04 J/m², against a bar of 0.45 and 0.54 for predicting no change"}}, "known_limit": "Against measurements of liquid metals on crystals with a gap, this method's works of separation did worse than predicting no change. They are those of ideal, clean faces, and can be many times the measured ones, above all on diamond, SiC and nitrides. Where our DFT code holds a lanthanide's 4f shell in the core, it uses pslibrary's PAW files with an added f projector. That projector was set by agreement with VASP, so a repeat in VASP isn't wholly independent.", "warnings": ["The 4f electrons of Er are held in the core, as for a trivalent atom, by pslibrary's PAW files with an added f projector that was set by agreement with VASP.", "Nothing tests how far the two crystals would react in time, or whether this interface could be grown. Other faces, endings or oxygen contents can give very different values."], "caution": "Some of these results are doubtful; see the notes after them.", "substrate": {"formula": "TlErS2", "space_group": "R-3m", "lattice_lengths_A": [3.945, 3.945, 22.409], "face": "(0001)", "cells_in_the_ending": 2, "outer_planes_before_relaxing": "Tl, S₂ at 2.3 Å", "on_the_relaxed_bare_face": "each element's outermost atom lies at a depth of 0.0 Å for Tl, 1.8 Å for S and 3.3 Å for Er", "hse06_gap_eV": 1.81, "r2scan_rvv10_gap_without_spin_orbit_coupling_eV": 1.59, "spin_orbit_coupling_included": true, "bare_ionisation_energy_eV": 4.13, "bare_electron_affinity_eV": 2.31}, "film": {"formula": "Fe", "space_group": "Im-3m", "lattice_lengths_A": [2.855, 2.855, 2.855], "face": "(111)", "cells_in_the_ending": 1, "outer_planes_before_relaxing": "Fe, Fe at 0.8 Å, Fe at 1.6 Å, Fe at 2.5 Å", "note": "The lattice lengths are the unstrained crystal's, and the bare levels the strained film's.", "bare_work_function_eV": 3.85}, "fit": "2 cells of Fe(111) on 2 of TlErS₂(0001), with [10-1] along [11-20], in 27.0 Å² and 52 atoms; the film is strained by −2.3% and −2.3% in the plane and +2.5% along its normal", "values": {"electron_barrier_eV": 0.52, "hole_barrier_eV": 1.29, "work_of_separation_J_per_m2": 1.09, "shortest_distance_across_A": 2.57, "interface_dipole_eV": 1.01}, "standard_errors": {}, "definitions": {"electron_barrier_eV": "The substrate's conduction edge less the Fermi level.", "hole_barrier_eV": "The Fermi level less the substrate's valence edge.", "work_of_separation_J_per_m2": "The energy to part the interface into two relaxed slabs, with the film still strained.", "shortest_distance_across_A": "The shortest distance between an atom of the substrate and one of the film.", "interface_dipole_eV": "How far joining raises the film's levels against the substrate's, from where a common vacuum level puts them."}, "search": ["the learned potential PET-MAD, with D3's dispersion, relaxed 32 placings, and has a work of separation of 1.12 J/m² for this one", "TlErS₂(0001) is made neutral by a partly filled outer plane, and ends, before relaxing and in 2 cells of its face, in Tl, S₂ at 2.3 Å", "the potential has no spin, and was given Y in place of Er and Cr in place of Fe", "in the search, ferromagnetic Fe kept its bulk's structure throughout"], "other_endings": [], "bonding": "shortest distance across 2.57 Å (Fe–S, the film's atom first); contacts within 1.17 times their covalent radii and 0.7 Å of both atoms' shortest: Fe–S 7.4 per nm² at 2.57–2.70 Å, Fe–Tl 26.0 per nm² at 2.62–2.94 Å", "structure": {"cell_A": [[-1.973, 3.417, 0.0], [-5.918, -3.417, 0.0], [0.0, 0.0, 48.0]], "symbols": "Tl S S Er Er S S Tl Tl S S Er Er S S Tl Tl S S Er Er S S Tl Fe Fe Fe Fe Fe Fe Fe Fe Fe Fe Fe Fe Fe Fe Fe Fe Fe Fe Fe Fe Fe Fe Fe Fe Fe Fe Fe Fe", "substrate_atoms": 24, "positions_from_the_learned_potential_A": [[-4.04, -0.05, 7.21], [-5.89, -1.12, 9.14], [-2.01, -1.16, 9.07], [-1.96, 1.15, 10.58], [-3.96, -2.28, 10.65], [-3.92, 0.02, 12.14], [-0.03, -0.01, 12.12], [-1.97, -1.14, 14.37], [-5.92, -1.14, 14.37], [-3.95, -2.28, 16.63], [-1.97, 1.14, 16.63], [-0.0, 0.0, 18.11], [-3.95, 0.0, 18.11], [-1.97, -1.14, 19.59], [-5.92, -1.14, 19.59], [-1.97, 1.14, 21.84], [-3.95, -2.28, 21.84], [-3.84, 0.06, 24.31], [-2.05, 3.37, 24.14], [-5.92, -1.14, 25.49], [-3.9, 2.3, 25.86], [-1.74, 1.27, 27.33], [-6.11, 1.03, 27.13], [-3.94, 0.0, 28.61], [-3.93, 2.28, 40.79], [-5.91, 1.14, 39.95], [-3.93, 0.0, 39.1], [-3.93, 2.28, 38.26], [-5.91, 1.14, 37.41], [-3.93, 0.0, 36.57], [-3.93, 2.28, 35.72], [-5.91, 1.14, 34.88], [-3.93, 0.0, 34.03], [-3.93, 2.28, 33.19], [-5.91, 1.14, 32.34], [-3.93, 0.0, 31.5], [-3.93, 2.28, 30.65], [-5.91, 1.14, 29.81], [-5.91, -1.13, 40.79], [-1.96, 1.14, 39.95], [-7.88, 0.0, 39.1], [-5.91, -1.13, 38.26], [-1.96, 1.14, 37.41], [-7.88, 0.0, 36.57], [-5.91, -1.13, 35.72], [-1.96, 1.14, 34.88], [-7.88, 0.0, 34.03], [-5.91, -1.13, 33.19], [-1.96, 1.14, 32.34], [-7.88, 0.0, 31.5], [-5.91, -1.13, 30.65], [-1.96, 1.14, 29.81]], "relaxed_positions_A": [[-4.04, -0.05, 7.21], [-5.89, -1.12, 9.14], [-2.01, -1.16, 9.07], [-1.96, 1.15, 10.58], [-3.96, -2.28, 10.65], [-3.92, 0.02, 12.14], [-0.03, -0.01, 12.12], [-1.97, -1.14, 14.37], [-5.92, -1.14, 14.37], [-3.95, -2.28, 16.63], [-1.97, 1.14, 16.63], [0.0, 0.0, 18.11], [-3.95, 0.0, 18.11], [-1.97, -1.14, 19.59], [-5.92, -1.14, 19.59], [-1.97, 1.14, 21.84], [-3.95, -2.28, 21.84], [-3.91, 0.02, 24.13], [-2.0, 3.4, 24.06], [-5.93, -1.14, 25.5], [-3.93, 2.29, 25.64], [-1.89, 1.19, 27.09], [-5.99, 1.1, 26.99], [-3.93, 0.0, 28.93], [-3.93, 2.28, 40.74], [-5.9, 1.14, 39.89], [-3.93, 0.0, 39.05], [-3.93, 2.28, 38.2], [-5.9, 1.14, 37.36], [-3.93, 0.0, 36.51], [-3.93, 2.28, 35.67], [-5.91, 1.14, 34.85], [-3.93, 0.0, 34.02], [-3.93, 2.28, 33.15], [-5.93, 1.13, 32.31], [-3.91, 0.01, 31.55], [-3.95, 2.27, 30.61], [-6.31, 0.91, 29.66], [-5.9, -1.14, 40.74], [-1.96, 1.14, 39.89], [-7.88, 0.0, 39.05], [-5.9, -1.14, 38.2], [-1.96, 1.14, 37.36], [-7.88, 0.0, 36.51], [-5.9, -1.14, 35.67], [-1.96, 1.14, 34.84], [-7.89, -0.01, 34.01], [-5.91, -1.14, 33.22], [-1.96, 1.14, 32.29], [-7.93, -0.03, 31.44], [-5.89, -1.13, 30.81], [-1.71, 1.29, 29.65]], "largest_force_eV_per_A": 0.056}, "notes_on_the_results": {"warnings": ["TlErS₂'s bare levels, and so the dipole, are those of its partly filled plane, and may be far from a real surface's. So may the line-up, where the crystals hardly bond."]}, "run_times": ["structure search with the learned potential PET-MAD and D3 (52 atoms): 95 s on 16 vCPUs (AMD EPYC).", "r²SCAN+rVV10 potentials and edges of a bulk crystal in our DFT code (4 atoms): 5 s on 16 vCPUs (AMD EPYC).", "HSE06 band edges of a bulk crystal in our DFT code (4 atoms): 23 s on 16 vCPUs (AMD EPYC).", "r²SCAN+rVV10 relaxation of a slab in our DFT code, 3 runs (24 to 52 atoms): 26 to 522 s each on 16 vCPUs (AMD EPYC, Intel Xeon).", "r²SCAN+rVV10 single point of a slab in our DFT code, 3 runs (24 to 52 atoms): 44 to 722 s each on 16 vCPUs (AMD EPYC)."]}